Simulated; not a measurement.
{"series": "Pairs of Ge on a site of Y with a defect on a site of O in bixbyite Y2O3, at the charge -1", "what_changes": "the partner", "about": "These values are gathered from the members' own records, and the series may have further members that aren't given here. A pair of members is compared in the methods that have both. The methods disagree on it if two put it in opposite orders, each by more than any stated margin, and it's otherwise too close to tell if one is within that margin. Signs are counted likewise. A percentage is null where the mean size is within the margin. Agreement between methods doesn't show that they're right.", "quantities": [{"quantity": "the relaxation volume with the Fermi level tied to the valence band's edge, in Å³", "methods_and_checks": ["Plane-wave PAW DFT, from supercells' stresses, with each method on its own lattice. Against measurements, and as a share of their mean size, HSE06 missed the volumes of 12 dopants in Si, Ge, GaAs and diamond by 20% on average, the pressure shifts of 16 levels in Si, Ge, GaAs and InP by 19%, and the traceless dipoles of 6 defects in Si and diamond by 26%, with every clear sign right. Most of those levels' shifts are largely the band's own. No other host was checked, and so no oxide or nitride."], "members": [{"member": "F on a site of O", "HSE06": 7.9, "DD-r²SCAN": 7.1, "r²SCAN": 7.3}, {"member": "a vacancy of O", "HSE06": 2.6, "DD-r²SCAN": 2.1, "r²SCAN": 2.2}], "agreement": {"margin": 0.7, "all methods": {"on_each_member's_sign": {"agree": 2, "disagree": 0}, "on_each_pair's_order": {"agree": 1, "disagree": 0}}, "DD-r²SCAN against HSE06": {"on_each_member's_sign": {"agree": 2, "disagree": 0}, "on_each_pair's_order": {"agree": 1, "disagree": 0}, "mean_difference": -0.65, "mean_absolute_difference_as_percent_of_the_mean_size": 12.4, "mean_absolute_difference_in_changes_between_members_as_percent_of_their_mean_size": 5.7}, "r²SCAN against HSE06": {"on_each_member's_sign": {"agree": 2, "disagree": 0}, "on_each_pair's_order": {"agree": 1, "disagree": 0}, "mean_difference": -0.5, "mean_absolute_difference_as_percent_of_the_mean_size": 9.5, "mean_absolute_difference_in_changes_between_members_as_percent_of_their_mean_size": 3.8}}}]}